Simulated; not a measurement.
{"material": "Pm-3m NdZn(100) on R-3m CuCrO₂(1-102)", "family": "metals on semiconductors and insulators", "design": {"substrate": "CuCrO2", "film": "NdZn", "fit": 1}, "method": "One abrupt interface between two stoichiometric slabs in vacuum, at 0 K, with the film strained to the substrate. Indices are on the axes of each space group's standard setting. Each crystal was relaxed beforehand in r²SCAN+rVV10 in VASP. The learned potential PET-MAD ranked its faces and endings, and with D3 chose the arrangement, and but for magnetic metals and some other magnets set the film's thinning and inner displacements and each slab's far face, which DFT holds as they are. r²SCAN+rVV10 in our DFT code (PAW, 480 eV, dipole correction) relaxed up to 6 Å on each side of the interface, and the same atoms of each slab alone, for up to three pairs of endings. The values are those of the pair with the highest work of separation less the cost of its two cuts, which is the potential's less what the bare slabs gain in DFT. Band edges are those of the unstrained bulk crystals in HSE06, plus any spin–orbit shift from r²SCAN in VASP, lined up by the atoms' potentials in each slab's middle, and followed to the interface along any field there.", "check_against_measurements": {"summary": "The barriers were compared with published measurements on 249 pairs, whatever face was measured and with a pair's two barriers related by its measured gap, and were 0.45 eV off for electrons and 0.53 for holes (root mean square), with the largest misses on wide gaps. Their differences between two substrates under one metal beat predicting none, though for electrons only narrowly without the gaps of over 5 eV, but those between two metals on one substrate didn't: they were 0.44 eV off against 0.38, though 70% of those measured at 0.2 eV or more had the right sign. The works were compared with those of 62 pairs, mostly from liquid drops on ceramics or glass and then raised by 28% (the median by which the solid metals' calculated surface energies exceed their liquids' measured surface tensions), and were 0.76 J/m² too high on average, most of all on nitrides, SiC and diamond, and their differences were worse than predicting none (1.04 against 0.54 J/m²). The dipole is unchecked. Where two metals' barriers were calculated to differ by 0.65 eV or more, the measured difference was typically a third of that, so a ranking of metals is the calculation's, and may not hold in real contacts. The 25 electron barriers that were calculated at 0.6 eV or less, with 1.5 eV or more for holes, were 0.5 eV too low on average. About a fifth of the library was added after this comparison: most of its magnets, ordered alloys and semimetals, every crystal of over 24 atoms, and those with Pr, Nd or a noble gas. Eleven electron barriers with those metals, seven of them Cr's, were then 0.77 eV off, or 0.43 without Cr on BN, which was 2.2 eV too low. Three more were stopped unfinished.", "properties": {"electron barrier": {"bar": "missed, with an error in a change of substrate of 0.63 eV, against a bar of 0.40 and 1.31 for predicting no change", "least_change_taken_as_resolved": "0.65 eV"}, "hole barrier": {"bar": "missed, with an error in a change of substrate of 0.80 eV, against a bar of 0.40 and 1.71 for predicting no change", "least_change_taken_as_resolved": "0.8 eV"}}, "failed": {"a barrier's change between two metals on one substrate": "an error of 0.44 eV, against a bar of 0.40 and 0.38 for predicting no change", "work of separation": "an error in a change of 1.04 J/m², against a bar of 0.45 and 0.54 for predicting no change"}}, "known_limit": "Against measurements of liquid metals on crystals with a gap, this method's works of separation did worse than predicting no change. They are those of ideal, clean faces, and can be many times the measured ones, above all on diamond, SiC and nitrides.", "warnings": ["HSE06 can miss a magnet's gap by over 1 eV. It makes those of iron(III)'s and chromium(III)'s oxides too wide, and those of manganese(II)'s compounds too narrow.", "The 4f electrons of Nd are held in the core, as for a trivalent atom, by pslibrary's PAW files with an added f projector that was set by agreement with VASP.", "Nothing tests how far the two crystals would react in time, or whether this interface could be grown. Other faces, endings or oxygen contents can give very different values."], "caution": "Some of these results are doubtful; see the notes after them.", "substrate": {"formula": "CuCrO2", "space_group": "R-3m", "lattice_lengths_A": [2.933, 2.933, 17.195], "face": "(1-102)", "cells_in_the_ending": 1, "outer_planes_before_relaxing": "O, CuCr at 0.5 Å, O at 1.0 Å, O at 2.4 Å", "on_the_relaxed_bare_face": "each element's outermost atom lies at a depth of 0.0 Å for O, 0.5 Å for Cr and 0.5 Å for Cu", "space_group_note": "The group is that without the spins. The cell was relaxed in a magnetic order of lower symmetry.", "hse06_gap_eV": 3.26, "r2scan_rvv10_gap_without_spin_orbit_coupling_eV": 1.89, "spin_orbit_coupling_included": false, "bare_ionisation_energy_eV": 5.76, "bare_electron_affinity_eV": 2.5}, "film": {"formula": "NdZn", "space_group": "Pm-3m", "lattice_lengths_A": [3.652, 3.652, 3.652], "face": "(100)", "cells_in_the_ending": 1, "outer_planes_before_relaxing": "Nd, Zn at 1.8 Å", "on_the_relaxed_bare_face": "each element's outermost atom lies at a depth of 0.0 Å for Nd and 1.5 Å for Zn", "note": "The lattice lengths are the unstrained crystal's, and the bare levels the strained film's.", "bare_work_function_eV": 2.89}, "fit": "5 cells of NdZn(100) on 4 of CuCrO₂(1-102), with [02-1] along [13-41], in 70.8 Å² and 168 atoms; the film is strained by +3.2% and +2.9% in the plane and −4.9% along its normal", "values": {"electron_barrier_eV": 1.64, "hole_barrier_eV": 1.62, "work_of_separation_J_per_m2": 1.63, "shortest_distance_across_A": 2.06, "interface_dipole_eV": -1.25}, "standard_errors": {}, "definitions": {"electron_barrier_eV": "The substrate's conduction edge less the Fermi level.", "hole_barrier_eV": "The Fermi level less the substrate's valence edge.", "work_of_separation_J_per_m2": "The energy to part the interface into two relaxed slabs, with the film still strained.", "shortest_distance_across_A": "The shortest distance between an atom of the substrate and one of the film.", "interface_dipole_eV": "How far joining raises the film's levels against the substrate's, from where a common vacuum level puts them."}, "search": ["the learned potential PET-MAD, with D3's dispersion, relaxed 32 placings of 2 pairs of endings, and has a work of separation of 2.23 J/m² for this one", "CuCrO₂ ends, before relaxing and in one cell of its face, in O, CuCr at 0.5 Å, O at 1.0 Å, O at 2.4 Å", "NdZn ends, before relaxing and in one cell of its face, in Nd, Zn at 1.8 Å", "the potential has no spin, and was given Ga in place of Cr and La in place of Nd"], "other_endings": ["1 more pair of endings gave no result in DFT"], "bonding": "shortest distance across 2.06 Å (Zn–O, the film's atom first); contacts within 1.17 times their covalent radii and 0.7 Å of both atoms' shortest: Zn–O 1.4 per nm² at 2.06 Å, Nd–O 18.4 per nm² at 2.28–2.86 Å, Nd–Cu 1.4 per nm² at 2.95 Å, Nd–Cr 2.8 per nm² at 2.96–2.99 Å", "magnetism": ["bulk CuCrO₂ is antiferromagnetic, with 2.8 µB on Cr, which came lowest from 4 collinear starts in VASP's r²SCAN before it was relaxed, though another nearly ties with it; longer and non-collinear orders weren't tried, and the real crystal's may differ", "in our DFT code's spheres, which differ from VASP's, its magnetic atoms nearest the interface have 2.6 to 2.7 µB on Cr, against 2.4 µB on Cr at the bare face; inside the slab they have 2.4 µB on Cr", "CuCrO₂'s cells are counted as magnetic ones, and its slab's moments needn't cancel", "CuCrO₂'s edges leave out spin–orbit coupling", "with spins started as in the bulk, the joined cell has 5.5 µB, and its parts 0.0"], "moments_of_the_structures_atoms_bohr_magnetons": [-0.01, 0.01, -2.32, -0.01, 0.01, 2.39, -0.01, 0.0, -0.0, 0.02, -2.4, -0.0, 0.0, 2.4, -0.02, 0.0, -0.0, 0.02, -2.4, -0.0, 0.0, 2.4, -0.01, 0.0, -0.0, 0.02, -2.37, 0.01, -0.01, 2.56, 0.07, 0.01, -0.01, 0.01, -2.32, -0.01, 0.01, 2.39, -0.01, 0.0, -0.0, 0.02, -2.4, -0.0, 0.0, 2.4, -0.02, 0.0, -0.0, 0.02, -2.4, -0.0, 0.0, 2.39, -0.01, 0.01, -0.0, 0.07, -2.34, 0.01, -0.0, 2.68, 0.04, 0.04, -0.01, 0.01, -2.32, -0.01, 0.01, 2.39, -0.01, 0.0, -0.0, 0.02, -2.4, -0.0, 0.0, 2.4, -0.02, 0.0, -0.0, 0.02, -2.4, -0.0, 0.0, 2.39, -0.01, 0.01, 0.01, 0.03, -2.35, 0.04, 0.02, 2.68, 0.07, 0.04, -0.01, 0.01, -2.32, -0.01, 0.01, 2.39, -0.01, 0.0, -0.0, 0.02, -2.4, -0.0, 0.0, 2.4, -0.02, 0.0, -0.0, 0.02, -2.4, -0.0, 0.0, 2.39, -0.01, 0.0, -0.0, 0.05, -2.32, 0.01, 0.01, 2.88, 0.05, 0.01, 0.02, 0.11, -0.01, -0.04, 0.0, 0.13, 0.02, 0.01, 0.02, 0.11, -0.01, -0.04, 0.01, 0.14, -0.02, 0.02, 0.02, 0.11, -0.01, -0.09, 0.0, 0.05, -0.02, 0.02, 0.02, 0.11, -0.01, -0.06, 0.0, 0.13, 0.0, -0.01, 0.02, 0.11, -0.01, -0.07, 0.0, 0.04, -0.0, 0.03], "structure": {"cell_A": [[5.938, 5.962, 0.0], [-5.938, 5.962, 0.0], [0.0, 0.0, 46.08]], "symbols": "O Cu Cr O O Cr Cu O O Cu Cr O O Cr Cu O O Cu Cr O O Cr Cu O O Cu Cr O O Cr Cu O O Cu Cr O O Cr Cu O O Cu Cr O O Cr Cu O O Cu Cr O O Cr Cu O O Cu Cr O O Cr Cu O O Cu Cr O O Cr Cu O O Cu Cr O O Cr Cu O O Cu Cr O O Cr Cu O O Cu Cr O O Cr Cu O O Cu Cr O O Cr Cu O O Cu Cr O O Cr Cu O O Cu Cr O O Cr Cu O O Cu Cr O O Cr Cu O Zn Nd Zn Nd Zn Nd Zn Nd Zn Nd Zn Nd Zn Nd Zn Nd Zn Nd Zn Nd Zn Nd Zn Nd Zn Nd Zn Nd Zn Nd Zn Nd Zn Nd Zn Nd Zn Nd Zn Nd", "substrate_atoms": 128, "positions_from_the_learned_potential_A": [[2.97, 3.9, 6.67], [2.97, 5.67, 7.24], [-1.48, 8.86, 7.26], [-2.97, 7.5, 7.64], [-1.48, 9.12, 9.18], [-2.97, 7.89, 9.62], [4.46, 4.93, 9.67], [-1.49, 6.7, 10.15], [-2.97, 8.38, 11.56], [2.97, 4.18, 12.08], [-1.48, 7.16, 12.08], [2.97, 5.95, 12.59], [-1.48, 7.68, 14.0], [-2.97, 6.46, 14.51], [-1.48, 9.45, 14.51], [4.45, 5.25, 15.03], [-2.97, 6.98, 16.43], [-2.97, 8.75, 16.94], [4.45, 5.77, 16.94], [2.97, 4.55, 17.46], [-1.48, 6.29, 18.86], [2.97, 5.07, 19.37], [-1.48, 8.05, 19.37], [-1.51, 9.81, 19.92], [3.02, 5.58, 21.33], [-3.09, 7.38, 21.88], [-1.52, 10.24, 21.82], [2.89, 3.18, 22.46], [-1.38, 10.48, 23.85], [2.85, 3.83, 24.42], [-1.48, 7.04, 24.13], [-1.15, 8.49, 25.33], [0.0, 3.9, 6.67], [0.0, 5.67, 7.24], [1.49, 2.9, 7.26], [-0.0, 1.53, 7.64], [1.49, 3.15, 9.18], [-0.0, 1.93, 9.62], [1.49, 4.93, 9.67], [-4.45, 6.7, 10.15], [0.0, 2.41, 11.56], [-0.0, 4.18, 12.08], [-4.45, 7.16, 12.08], [-0.0, 5.95, 12.59], [1.48, 1.72, 14.0], [0.0, 0.5, 14.51], [1.48, 3.48, 14.51], [1.48, 5.25, 15.03], [0.0, 1.02, 16.43], [-0.0, 2.79, 16.94], [1.48, 5.77, 16.94], [-0.0, 4.55, 17.46], [-4.45, 6.29, 18.86], [0.0, 5.07, 19.37], [1.48, 2.09, 19.37], [1.49, 3.86, 19.94], [-0.0, 5.56, 21.28], [0.11, 1.39, 21.63], [1.47, 4.42, 21.87], [-0.03, 3.2, 22.24], [1.56, 5.1, 23.77], [-0.02, 4.88, 24.89], [-4.46, 6.74, 24.02], [1.98, 2.29, 25.05], [0.0, 9.87, 6.67], [0.0, 11.63, 7.24], [1.49, 8.86, 7.26], [-0.0, 7.5, 7.64], [1.49, 9.12, 9.18], [-0.0, 7.89, 9.62], [-4.45, 4.93, 9.67], [1.48, 6.7, 10.15], [-0.0, 8.38, 11.56], [0.0, 10.14, 12.08], [1.48, 7.16, 12.08], [0.0, 11.91, 12.59], [1.48, 7.68, 14.0], [0.0, 6.46, 14.51], [1.48, 9.45, 14.51], [-4.45, 5.25, 15.03], [0.0, 6.98, 16.43], [0.0, 8.75, 16.94], [-4.45, 5.77, 16.94], [-0.0, 10.51, 17.46], [1.48, 6.29, 18.86], [-0.0, 11.03, 19.37], [1.48, 8.05, 19.37], [1.5, 9.83, 19.94], [-0.0, 11.48, 21.31], [0.05, 7.32, 21.69], [1.55, 10.31, 21.87], [0.07, 9.04, 22.28], [-4.6, 4.83, 23.81], [0.16, 9.22, 24.13], [2.97, 7.22, 24.39], [1.52, 8.4, 25.15], [-2.97, 3.9, 6.67], [-2.97, 5.67, 7.24], [-1.48, 2.9, 7.26], [2.97, 7.5, 7.64], [-1.48, 3.15, 9.18], [2.97, 7.89, 9.62], [-1.48, 4.93, 9.67], [4.45, 6.7, 10.15], [2.97, 8.38, 11.56], [-2.97, 4.18, 12.08], [4.45, 7.16, 12.08], [-2.97, 5.95, 12.59], [-1.48, 1.72, 14.0], [2.97, 6.46, 14.51], [-1.48, 3.48, 14.51], [-1.48, 5.25, 15.03], [2.97, 6.98, 16.43], [2.97, 8.75, 16.94], [-1.48, 5.77, 16.94], [-2.97, 4.55, 17.46], [4.45, 6.29, 18.86], [-2.97, 5.07, 19.37], [-1.48, 2.09, 19.37], [-1.51, 3.88, 19.9], [-3.0, 5.61, 21.29], [3.09, 7.38, 21.83], [-1.52, 4.46, 21.84], [-2.89, 3.18, 22.41], [-1.52, 5.3, 23.66], [-0.72, 2.6, 23.91], [5.0, 6.38, 23.77], [-4.56, 6.02, 26.67], [-0.94, 4.95, 39.41], [-2.13, 7.34, 37.77], [-0.94, 4.96, 35.91], [-2.13, 7.35, 34.06], [-0.94, 4.96, 32.33], [-2.08, 7.33, 30.45], [-1.03, 4.96, 28.5], [-2.56, 7.47, 26.94], [2.62, 3.76, 39.41], [1.43, 6.15, 37.77], [2.62, 3.77, 35.91], [1.43, 6.15, 34.06], [2.62, 3.77, 32.33], [1.27, 6.13, 30.49], [2.61, 4.12, 28.38], [1.35, 6.7, 26.85], [3.81, 7.34, 39.41], [-3.32, 3.76, 37.77], [3.81, 7.35, 35.91], [-3.32, 3.77, 34.06], [3.81, 7.35, 32.33], [-3.18, 3.58, 30.31], [3.85, 7.15, 28.6], [-3.03, 4.23, 25.51], [-4.5, 6.15, 39.41], [0.25, 2.57, 37.77], [-4.5, 6.15, 35.91], [0.24, 2.58, 34.06], [-4.51, 6.15, 32.33], [0.39, 2.58, 30.42], [-4.58, 5.81, 28.77], [0.19, 2.47, 26.77], [0.25, 8.53, 39.41], [-0.94, 10.92, 37.77], [0.25, 8.54, 35.91], [-0.94, 10.92, 34.06], [0.24, 8.54, 32.33], [4.9, 5.02, 30.6], [0.17, 8.82, 28.82], [-0.77, 10.93, 26.6]], "relaxed_positions_A": [[2.97, 3.9, 6.67], [2.97, 5.67, 7.24], [-1.48, 8.86, 7.26], [-2.97, 7.5, 7.64], [-1.48, 9.12, 9.18], [-2.97, 7.89, 9.62], [4.46, 4.93, 9.67], [-1.49, 6.7, 10.15], [-2.97, 8.38, 11.56], [2.97, 4.18, 12.08], [-1.48, 7.16, 12.08], [2.97, 5.95, 12.59], [-1.48, 7.68, 14.0], [-2.97, 6.46, 14.51], [-1.48, 9.45, 14.51], [4.45, 5.25, 15.03], [-2.97, 6.98, 16.43], [-2.97, 8.75, 16.94], [4.45, 5.77, 16.94], [2.97, 4.55, 17.46], [-1.48, 6.29, 18.86], [2.97, 5.07, 19.37], [-1.48, 8.05, 19.37], [-1.49, 9.82, 19.87], [3.0, 5.56, 21.31], [-3.02, 7.33, 21.8], [-1.48, 10.25, 21.8], [2.96, 3.11, 22.29], [-1.43, 10.57, 23.78], [2.88, 3.73, 24.44], [-1.59, 6.93, 24.01], [-1.45, 8.51, 25.16], [0.0, 3.9, 6.67], [0.0, 5.67, 7.24], [1.49, 2.9, 7.26], [-0.0, 1.53, 7.64], [1.49, 3.15, 9.18], [-0.0, 1.93, 9.62], [1.49, 4.93, 9.67], [-4.45, 6.7, 10.15], [0.0, 2.41, 11.56], [0.0, 4.18, 12.08], [-4.45, 7.16, 12.08], [0.0, 5.95, 12.59], [1.48, 1.72, 14.0], [0.0, 0.5, 14.51], [1.48, 3.48, 14.51], [1.48, 5.25, 15.03], [0.0, 1.02, 16.43], [0.0, 2.79, 16.94], [1.48, 5.77, 16.94], [0.0, 4.55, 17.46], [-4.45, 6.29, 18.86], [0.0, 5.07, 19.37], [1.48, 2.09, 19.37], [1.49, 3.86, 19.89], [0.01, 5.57, 21.29], [0.05, 1.37, 21.7], [1.5, 4.36, 21.85], [0.0, 3.16, 22.2], [1.59, 4.96, 23.73], [0.08, 5.13, 24.86], [-4.5, 6.76, 24.07], [1.78, 2.31, 25.12], [0.0, 9.87, 6.67], [0.0, 11.63, 7.24], [1.49, 8.86, 7.26], [-0.0, 7.5, 7.64], [1.49, 9.12, 9.18], [-0.0, 7.89, 9.62], [-4.45, 4.93, 9.67], [1.48, 6.7, 10.15], [0.0, 8.38, 11.56], [0.0, 10.14, 12.08], [1.48, 7.16, 12.08], [0.0, 11.91, 12.59], [1.48, 7.68, 14.0], [0.0, 6.46, 14.51], [1.48, 9.45, 14.51], [-4.45, 5.25, 15.03], [0.0, 6.98, 16.43], [0.0, 8.75, 16.94], [-4.45, 5.77, 16.94], [0.0, 10.51, 17.46], [1.48, 6.29, 18.86], [0.0, 11.03, 19.37], [1.48, 8.05, 19.37], [1.5, 9.82, 19.88], [0.02, 11.5, 21.29], [-0.01, 7.32, 21.71], [1.52, 10.27, 21.83], [0.03, 9.04, 22.18], [-4.56, 4.89, 23.7], [0.04, 9.33, 24.18], [2.88, 7.33, 24.39], [1.47, 8.35, 25.2], [-2.97, 3.9, 6.67], [-2.97, 5.67, 7.24], [-1.48, 2.9, 7.26], [2.97, 7.5, 7.64], [-1.48, 3.15, 9.18], [2.97, 7.89, 9.62], [-1.48, 4.93, 9.67], [4.45, 6.7, 10.15], [2.97, 8.38, 11.56], [-2.97, 4.18, 12.08], [4.45, 7.16, 12.08], [-2.97, 5.95, 12.59], [-1.48, 1.72, 14.0], [2.97, 6.46, 14.51], [-1.48, 3.48, 14.51], [-1.48, 5.25, 15.03], [2.97, 6.98, 16.43], [2.97, 8.75, 16.94], [-1.48, 5.77, 16.94], [-2.97, 4.55, 17.46], [4.45, 6.29, 18.86], [-2.97, 5.07, 19.37], [-1.48, 2.09, 19.37], [-1.49, 3.86, 19.89], [-2.98, 5.58, 21.3], [3.08, 7.34, 21.81], [-1.5, 4.39, 21.79], [-2.91, 3.15, 22.29], [-1.51, 4.98, 23.75], [-1.0, 2.76, 23.83], [4.92, 6.41, 23.85], [-4.64, 6.0, 26.61], [-1.04, 4.97, 39.19], [-2.23, 7.35, 37.55], [-1.04, 4.97, 35.7], [-2.23, 7.36, 33.85], [-1.05, 4.97, 32.11], [-2.24, 7.35, 30.37], [-1.01, 5.04, 28.29], [-2.6, 7.42, 26.8], [2.52, 3.77, 39.19], [1.33, 6.16, 37.55], [2.52, 3.78, 35.7], [1.33, 6.17, 33.85], [2.52, 3.78, 32.11], [1.21, 6.15, 30.38], [2.54, 4.06, 28.4], [1.41, 6.81, 26.9], [3.71, 7.35, 39.19], [-3.42, 3.77, 37.55], [3.71, 7.36, 35.7], [-3.42, 3.78, 33.85], [3.71, 7.36, 32.11], [-3.29, 3.67, 30.18], [3.87, 7.17, 28.63], [-3.17, 4.29, 25.43], [-4.6, 6.16, 39.19], [0.14, 2.58, 37.55], [-4.6, 6.17, 35.7], [0.14, 2.59, 33.85], [-4.61, 6.17, 32.11], [0.26, 2.62, 30.29], [-4.69, 5.89, 28.67], [0.07, 2.47, 26.63], [0.15, 8.54, 39.19], [-1.04, 10.93, 37.55], [0.15, 8.55, 35.7], [-1.05, 10.94, 33.85], [0.14, 8.55, 32.11], [4.82, 5.0, 30.41], [0.02, 8.75, 28.78], [-0.84, 10.91, 26.55]], "largest_force_eV_per_A": 0.582}, "notes_on_the_results": {"warnings": ["The joined cell has rearranged, moving an atom of O in CuCrO₂ by 4.1 Å and an atom of Nd in NdZn by 1.6 Å, and another search could end elsewhere.", "The crystals have begun to react or mix, and the values include that. These atoms have lost at least half of their shortest bonds to their own crystal, and are bonded to the other: 1 Cr of CuCrO₂ (from O to Nd), 2 Cu of CuCrO₂ (from O to Nd) and 1 O of CuCrO₂ (from Cr to Zn).", "Relaxation hadn't settled in the joined cell (0.58 eV/Å)."]}, "run_times": ["structure search with the learned potential PET-MAD and D3 (168 atoms): 517 s on 16 vCPUs (AMD EPYC).", "r²SCAN+rVV10 potentials and edges of a bulk crystal in our DFT code (8 atoms): 12 s on 16 vCPUs (AMD EPYC).", "HSE06 band edges of a bulk crystal in our DFT code (8 atoms): 13 s on 16 vCPUs (AMD EPYC).", "r²SCAN+rVV10 relaxation of a slab in our DFT code, 4 runs (40 to 168 atoms): 316 to 7,528 s each on 16 vCPUs (Intel Xeon).", "r²SCAN+rVV10 single point of a slab in our DFT code (168 atoms): 5,393 s on 60 vCPUs (Intel Xeon).", "r²SCAN+rVV10 relaxation of a slab in our DFT code (128 atoms): 581 s on 16 vCPUs (AMD EPYC).", "r²SCAN+rVV10 single point of a slab in our DFT code (128 atoms): 490 s on 16 vCPUs (AMD EPYC).", "r²SCAN+rVV10 single point of a slab in our DFT code, 2 runs (40 atoms): 167 to 174 s each on 16 vCPUs (Intel Xeon).", "r²SCAN+rVV10 relaxation of a slab in our DFT code, 4 runs (40 to 168 atoms): 209 to 13,829 s each on 16 vCPUs (Intel Xeon).", "r²SCAN+rVV10 single point of a slab in our DFT code, with no result: 17,480 s on 60 vCPUs (Intel Xeon)."]}